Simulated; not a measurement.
{"formula": "LaIrC2", "space_group": "Amm2", "property": "plasma frequency and Fermi velocity", "method": {"name": "r²SCAN", "program": "The DFT code and BoltzTraP2 26.3.1", "known_error": "In our tests on 28 metals, its plasma frequencies missed the measured ones by 13% in the median and were mostly too high, most of all in the magnets Fe and FeSn, at 1.7 and 2.6 times the measured."}, "notes": ["BoltzTraP2 interpolated the bands from 1352 irreducible k-points. The sums over the Fermi surface are at 300 K, without spin–orbit coupling. The plasma frequency is Drude's, unscreened. All electrons are taken to have one mean free path λ, which isn't calculated. Correlations that make electrons heavier are left out."], "caution": "The crystal's structure or ground state is in some doubt; see the notes after the results.", "values": {"plasma_frequency_eV": 1.79, "rms_fermi_velocity_1e5_m_per_s": 3.4, "resistivity_times_mean_free_path_1e-16_ohm_m2": 54.7, "lowest_plasma_frequency_eV": 1.63, "highest_plasma_frequency_eV": 1.96, "resistivity_times_mean_free_path_along_best_axis_1e-16_ohm_m2": 49.2, "resistivity_times_mean_free_path_along_worst_axis_1e-16_ohm_m2": 61.8}, "structure": {"cell": {"a": 3.924, "b": 4.663, "c": 6.646}, "sites": [["La", "2a", 0, 0, 0], ["Ir", "2b", 0.5, 0, 0.381], ["C", "4e", 0.5, 0.1465, 0.6849]], "relaxed_in": "r²SCAN", "starting_structure": "a guess, made by putting other elements into a structure that a learned potential had relaxed, and scaling its cell"}, "ground_state": {"method": "r²SCAN", "program": "dft", "energy_above_hull_meV_per_atom": 46, "magnetic_order": "none"}, "notes_on_the_results": {"notes": ["The plasma frequency is 1.96 eV along b, 1.76 along a and 1.63 along c, with a root mean square of 1.79. On their own k-mesh, these sums have 0.16 states per eV and atom at the Fermi level.", "The resistivity times λ is 49.2 × 10⁻¹⁶ Ω m² along b, 54.5 along a and 61.8 along c, with a harmonic mean of 54.7.", "The remaining notes are on the crystal's structure and ground state.", "Another structure of this formula, one built by analogy with a form of LaCoC₂, in space group Cc, lies 33 meV per atom below the crystal."]}, "run_times": {"this_property": ["r²SCAN single point with band energies, 4 runs (4 atoms, 672 k-points): from 17 s (bands at 214 k-points) to 22 s (bands at 320 k-points) on 4 vCPUs (Intel Xeon), summing to 78 s.", "r²SCAN single point with band energies (4 atoms, 672 k-points, bands at 1,352 k-points): 12 s on 16 vCPUs (Intel Xeon).", "BoltzTraP2, band interpolation and Boltzmann transport, 3 runs (4 atoms, 2 bands): from 4 s (214 irreducible k-points) to 9 s (1,352 irreducible k-points) on 4 vCPUs (AMD EPYC), summing to 18 s.", "Together these used 9.6 vCPU-minutes."]}}